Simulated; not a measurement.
{"material": "C2/m As₂Te₃(201) on P4₂/mnm PbO₂(110)", "family": "junctions of semiconductors and insulators", "design": {"substrate": "PbO2", "film": "As2Te3", "fit": 1}, "method": "Our DFT code. r²SCAN+rVV10 with PAW at 480 eV and a dipole correction, on two stoichiometric slabs that meet at one interface, in vacuum. A metal's slab is about 12 Å thick, and another's about 18 to 22 Å, or less in the densest crystals. The learned potential PET-MAD, with D3, thins the strained film, relaxes each slab's far face, and searches the placings of a few stored endings. It moves a magnetic metal, and some other magnets, only as a whole, and those thin as a usual metal does. For up to three pairs of endings, DFT then relaxes up to 6 Å on each side of the interface, with the rest of the film rigid, and the same atoms of each slab alone. The values are those of the pair with the highest work of separation less the cost of its two cuts, which is the potential's less what the bare slabs gain in DFT. Band edges are the unstrained bulk crystals' in HSE06, plus spin–orbit shifts from r²SCAN in VASP where an element is as heavy as Cu (in a magnet, only with Se, Br, Te or I). They are lined up by the atoms' potentials in each slab's middle, and followed to the interface along any field there. Where a metal's carriers enter r²SCAN's own bands, they are read just behind the relaxed atoms. The crystals were relaxed once beforehand in VASP's r²SCAN+rVV10, and PET-MAD ranked their faces.", "check_against_measurements": {"summary": "The valence offsets were compared with published measurements on 103 pairs, whatever face was measured, and the conduction offsets on 40, many of them derived from measured gaps. They were 0.91 and 0.93 eV off (root mean square). Half of the valence offsets were within 0.38 eV, but 19 missed by over 1 eV, and the worst by 3.9 eV. Sorted afterwards, those with a face that is said to be made neutral by a partly filled plane, or with a warning of a field, did no better than predicting no change, and those with a gap of over 6 eV were about 1.2 eV off. The work and the dipole are unchecked. About a fifth of the library was added after this comparison: most of its magnets, ordered alloys and semimetals, every crystal of over 24 atoms, and those with Pr, Nd or a noble gas.", "properties": {"valence offset": {"bar": "missed, with a mean error in a change of 0.92 eV, against a bar of 0.35 and 1.76 for predicting no change", "least_change_taken_as_resolved": "0.95 eV"}, "conduction offset": {"bar": "missed, with a mean error in a change of 0.70 eV, against a bar of 0.35 and 1.42 for predicting no change", "least_change_taken_as_resolved": "0.95 eV"}}}, "known_limit": "Our DFT code often warns that a k-mesh, which is shifted off Γ, lacks the crystal's symmetry. For 107 bulk crystals with that warning, the HSE06 gaps were within 0.1 eV of VASP's. Its effect on the slabs is untested.", "no_result": "PbO₂ has no gap in HSE06 with spin–orbit coupling.", "run_times": ["r²SCAN+rVV10 potentials and edges of a bulk crystal in our DFT code, 2 runs (6 to 10 atoms): 6 to 19 s each on 16 vCPUs (AMD EPYC, Intel Xeon).", "HSE06 band edges of a bulk crystal in our DFT code, 2 runs (6 to 10 atoms): 9 to 19 s each on 16 vCPUs (AMD EPYC).", "structure search with the learned potential PET-MAD and D3 (248 atoms): 1,001 s on 16 vCPUs (AMD EPYC)."]}